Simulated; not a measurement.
{"formula": "Rb2BeH4", "space_group": "Pnma", "property": "orbital make-up of the electronic states", "method": {"name": "r²SCAN, with Löwdin's projections of the states", "program": "our DFT code", "known_error": "In our tests on 61 crystals, our DFT code and VASP agreed within 0.05 eV on a centre and 1 point on a share nine times in ten, but another choice of orbitals often changes a share by 10 to 60% of itself, and typically moves a centre by 0.1 eV, or by 0.3 for an early metal's d and 0.7 for a metal's p."}, "notes": ["Our DFT code projects the states on free atoms' orbitals, made orthogonal by Löwdin's method, and our own script averages over energy, so counts and shares are approximate.", "A shell's centre is the mean energy of the middle 80% of its filled states, over all its element's atoms, and its marks are the means around their 10% and 90% points. Its count includes its share of the bonds, so a formally empty shell has one too.", "Energies are from the valence-band top, and states are counted down to −12 eV, or −17 for Rb 4p. A shell may have gaps between its marks, so its centre is a mean and needn't be a level. Weight in a distant band can pull a mark far out, and the centre too.", "The shares of the highest filled and the lowest empty state are means over any states that are degenerate with them. Those within 0.3 eV can differ, since a flatter band nearby can outweigh that state.", "These states are calculated without spin–orbit coupling, which would split Rb 4p.", "The remaining notes are on the crystal's structure and ground state.", "The gap in r²SCAN is typically 20 to 30% too narrow, by our tests."], "caution": "Some of these results are doubtful; see the notes after them.", "structure": {"cell": {"a": 7.934, "b": 5.773, "c": 10.103}, "sites": [["Rb", "4c", 0.0158, 0.25, 0.1823], ["Rb", "4c", 0.344, 0.25, 0.9033], ["Be", "4c", 0.2524, 0.25, 0.585], ["H", "4c", 0.1947, 0.25, 0.4473], ["H", "4c", 0.436, 0.25, 0.5946], ["H", "8d", 0.1862, 0.0438, 0.6504]], "relaxed_in": "r²SCAN", "starting_structure": "a guess, made by putting other elements into another crystal's structure, and relaxing or resizing it with learned potentials"}, "values": {"filled_shells": {"Rb 4p": {"electrons_per_atom": 6.0, "centre_eV": -9.5, "lower_mark_eV": -9.8, "upper_mark_eV": -9.3}, "H 1s": {"electrons_per_atom": 1.2, "centre_eV": -0.95, "lower_mark_eV": -3.2, "upper_mark_eV": -0.2}}, "shares_within_0.3_eV_of_the_valence_band_top_percent": {"H 1s": 64, "the rest": 36}, "shares_within_0.3_eV_of_the_conduction_band_bottom_percent": {"H 1s": 10, "the rest": 90}, "shares_of_the_highest_filled_state_percent": {"H 1s": 66, "the rest": 34}, "shares_of_the_lowest_empty_state_percent": {"H 1s": 11, "the rest": 89}}, "ground_state": {"method": "r²SCAN", "program": "our DFT code", "energy_above_hull_meV_per_atom": 0, "magnetic_order": "none"}, "notes_on_the_results": {"notes": ["The highest energy at which Rb 4p holds most of the states is −9.24 eV, and the next band begins 5.45 eV above that.", "The rest of the states lies in shells that aren't named, such as most elements' outer s, or in no orbital, as between the atoms. At the conduction-band bottom it is so large that the named shells are a poor description. Most metals' empty p shells aren't projected on, so their neighbours' counts and shares take in part of that weight."]}, "run_times": {"this_property": ["Our DFT code, r²SCAN single point with density of states (28 atoms, 60 k-points, 420-point k-mesh for the density of states): 40 s on 16 vCPUs (Intel Xeon)."]}}